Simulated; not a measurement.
{"property": "ideal shear strength", "host": "SiC", "host_structure": "zinc-blende", "load": "shear on (0 0 1) along [1 0 0]", "series": ["Ideal strengths of zinc-blende SiC", "The ideal strength of zinc-blende crystals in shear on (0 0 1) along [1 0 0]"], "definition": "The crystal's (0 0 1) planes, whose normal is z, are sheared evenly towards [1 0 0], which is x, with its atoms and the other five stresses relaxed. The ideal strength is the first peak of the true stress against the engineering strain, along a path that keeps the cell's periodicity and the symmetry that the load leaves. It is an upper bound for a crystal with no defects, and real ones usually fail far below it.", "method": "r²SCAN, PBEsol and RPBE each relaxed the crystal and followed its own path, in VASP 6.6.1 (a patched build), in a cell of 2 atoms with 13,824 k-points and Gaussian smearing of 0.1 eV. All values are from plane waves to 600 eV and the PAW datasets Si and C_GW_new. Stresses were corrected for the basis's Pulay stress. An optimiser of ours relaxed whatever the load's symmetry leaves free, until what was left should change the stress by about 1% or 0.02 GPa, though a point, even the peak, can be some 6% high where the crystal is about to give way. The highest point was then nudged, within that symmetry, and relaxed again more tightly. A fall of under 2% or 0.03 GPa isn't counted as a peak. The peak is the highest calculated point, so its strain can be off by half a step, and its stress can be about 2% low. HSE06 is a single point at r²SCAN's peak, on 343 k-points. Its stress is the slope of its energy along that path, with r²SCAN's change to the finer mesh added, so it only estimates its own peak. The runs had no spin, and at the highest stress a start from parallel moments found no lower state. r²SCAN's path was tested near its highest stress, and further back if it was unstable there. The test took the phonons by finite displacements (Phonopy), at the 16 wavevectors of a supercell of 32 atoms with 96 k-points, and long waves in every direction from the elastic constants under that stress. It misses instabilities at other wavevectors, and any that has healed by that strain. Wavevectors are in the conventional cell's reciprocal vectors. Gaps are those on the k-mesh. There is no spin–orbit coupling, zero-point motion or temperature.", "known_errors": "On the cases calculated so far, the main method missed its check against published measurements, most of them taken from abstracts or at second hand: a crystal's lowest limit in shear differed from the stress at an indenter's first pop-in by 38% (1.9 GPa) at the median of 22 crystals, and was the higher in 12, and the order was right in 83% of the pairs whose measurements differ by over 30%. In a sample of cases, a finer k-mesh with less smearing moved most peaks by under 1%, but several metals' by up to 7%. Where a curve pauses, the mesh can also decide whether that pause counts as the first peak, and so change the value severalfold. Single points in a second code, our DFT code, on the same structures gave most peak stresses within 2%, and all over 1 GPa within 6%. Where PBEsol's peak was estimated in the same way as HSE06's, as a test, it missed that functional's own by 1% at the median, but by over 10% in a few cases.", "peak_stress_GPa": {"r2SCAN": 67.6, "PBEsol": 60.0, "RPBE": 59.4, "HSE06": 66.7}, "agreement": "The methods span 8.2 GPa, or 13% of their mean size.", "strain_at_the_peak_percent": {"r2SCAN": 35.9, "PBEsol": 35.9, "RPBE": 35.9}, "how_the_path_ends": {"r2SCAN, PBEsol and RPBE": "The stress falls steeply or the crystal gives way between the peak and a strain of 36.8%."}, "earlier_instability": "In r²SCAN no tested phonon or long wave is clearly unstable at a strain of 35.0%, where the stress is 98% of its highest.", "peak_stress_over_modulus_under_this_load_r2SCAN": 0.257, "unstrained_crystal": {"space_group": "F-43m (216)", "conventional_cell_to_which_the_indices_refer": {"r2SCAN": {"a_ang": 4.355}, "PBEsol": {"a_ang": 4.359}, "RPBE": {"a_ang": 4.399}}, "modulus_under_this_load_from_the_elastic_constants_r2SCAN_GPa": 263, "the_same_from_a_parabola_through_the_path's_first_three_points_r2SCAN_GPa": 264, "structure_r2SCAN": {"cell_ang": [[0.0, 2.177, 2.177], [2.177, 0.0, 2.177], [2.177, 2.177, 0.0]], "atoms_ang": ["Si 0.000 0.000 0.000", "C 1.089 1.089 1.089"]}}, "path_r2SCAN": {"columns": ["strain_percent", "stress_GPa", "energy_meV_per_atom", "volume_change_percent", "strain_along_z_percent", "the_Si–C_bond_that_stretches_most_ang", "gap_eV"], "rows": ["0.0 | 0.0 | 0.0 | 0.0 | 0.0 | 1.886 | 1.72", "1.4 | 3.69 | 1.7 | 0.0 | 0.0 | 1.892 | 1.64", "3.5 | 9.17 | 10.4 | 0.1 | 0.1 | 1.901 | 1.48", "7.0 | 18.2 | 41.2 | 0.2 | 0.5 | 1.917 | 1.11", "10.5 | 26.9 | 92.1 | 0.5 | 1.2 | 1.936 | 0.67", "14.0 | 35.1 | 162.3 | 0.9 | 2.0 | 1.956 | 0.2", "17.5 | 42.7 | 250.1 | 1.4 | 3.1 | 1.978 | 0.0", "21.0 | 49.1 | 353.5 | 1.8 | 4.1 | 1.999 | 0.0", "24.5 | 54.5 | 470.6 | 2.2 | 5.2 | 2.019 | 0.0", "28.0 | 58.9 | 598.9 | 2.6 | 6.3 | 2.039 | 0.0", "31.5 | 63.0 | 740.5 | 3.0 | 7.4 | 2.061 | 0.0", "35.0 | 66.4 | 900.2 | 3.4 | 8.7 | 2.082 | 0.0", "35.9 | 67.6 | 966.3 | 3.4 | 9.5 | 2.088 | 0.0", "36.8 | 32.9 | 1274.2 | -7.7 | 13.9 | 1.983 | 0.0"]}, "tests_of_stability_r2SCAN": {"columns": ["strain_percent", "lowest_phonon", "stiffness_of_the_softest_long_wave_GPa"], "rows": ["35.0 | 5.64 THz at q = (0.5, 0.5, 0) | 7.9"]}, "path_PBEsol_strain_percent_and_stress_GPa": "0.0 0.0; 1.4 3.41; 3.5 8.5; 7.0 16.9; 10.5 25.0; 14.0 32.5; 17.5 38.9; 21.0 44.3; 24.5 49.0; 28.0 53.0; 31.5 56.3; 35.0 59.4; 35.9 60.0; 36.8 24.8", "path_RPBE_strain_percent_and_stress_GPa": "0.0 0.0; 1.4 3.3; 3.5 8.22; 7.0 16.3; 10.5 24.1; 14.0 31.5; 17.5 38.0; 21.0 43.4; 24.5 48.2; 28.0 52.0; 31.5 55.5; 35.0 58.6; 35.9 59.4; 36.8 26.9", "at_the_highest_stress_r2SCAN": {"space_group": "C2 (5)", "stresses_xx_yy_zz_yz_xz_xy_GPa_tension_positive": [0.02, 0.0, 0.04, 0.0, 67.6, 0.0], "bonds_in_the_cell_with_their_lengths_unstrained_and_here_ang": ["2 Si–C: 1.89 to 2.09", "2 Si–C: 1.89 to 1.82"], "structure": {"cell_ang": [[0.781, 2.193, 2.385], [2.822, 0.0, 2.385], [2.04, 2.193, 0.0]], "atoms_ang": ["Si 0.000 0.062 0.000", "C 1.411 1.035 1.192"]}}, "gaps_there_on_HSE06's_mesh_eV": {"HSE06": 0.0, "r2SCAN": 0.0}, "run_times": ["r²SCAN relaxation of the crystal, in VASP (2 atoms): 84 s on 16 vCPUs (Intel Xeon).", "r²SCAN relaxations along the path, in VASP, 4 runs (2 atoms): 463 to 2,385 s each on 16 vCPUs (AMD EPYC).", "r²SCAN single point at the peak, and a trial of moments, in VASP (2 atoms): 665 s on 16 vCPUs (AMD EPYC).", "HSE06 single point at the peak, in VASP (2 atoms): 165 s on 32 vCPUs (AMD EPYC).", "r²SCAN single point at the peak, in VASP (2 atoms): 14 s on 16 vCPUs (AMD EPYC).", "r²SCAN phonons and stiffness of the unstrained crystal, in VASP (32 atoms): 985 s on 32 vCPUs (AMD EPYC).", "r²SCAN phonons and stiffness of the strained crystal, in VASP (32 atoms): 2,989 s on 32 vCPUs (AMD EPYC).", "PBEsol relaxation of the crystal, in VASP (2 atoms): 13 s on 16 vCPUs (AMD EPYC).", "PBEsol relaxations along the path, in VASP, 2 runs (2 atoms): 689 to 1,306 s each on 16 vCPUs (AMD EPYC, Intel Xeon).", "RPBE relaxation of the crystal, in VASP (2 atoms): 18 s on 16 vCPUs (AMD EPYC).", "RPBE relaxations along the path, in VASP, 2 runs (2 atoms): 834 to 1,265 s each on 16 vCPUs (Intel Xeon)."]}